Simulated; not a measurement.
{"property": "local vibrational modes of a defect", "host": "rutile GeO₂", "formula": "GeO2", "defect": "N on a site of O paired with a vacancy of O", "symbol": "N_O–v_O", "charge": "+1", "space_group_of_the_host": "P4_2/mnm", "series": ["Local modes of N on a site of O paired with another defect, in rutile GeO₂", "Local modes of N_O–v_O in rutile GeO₂, by charge", "Local modes of N_O–v_O(+1) across hosts"], "method": "Every value is calculated by DFT, and not measured, in the plane-wave PAW program VASP 6.6.1, and is in the meta-GGA r²SCAN unless it's under another method's name. The cell has 84 sites, on the lattice of r²SCAN in our DFT code, with one mean-value k-point, a cutoff of 500 eV and the PAW files Ge_d, N_GW_new and O_GW_new. Its charge has a uniform background, and its forces no correction for that. Each run began with a rough one in PBEsol, from neutral atoms, whose mismatch in charge can set off a BRMIX warning there. The form and spin that it starts from were the lowest at this charge in HSE06, in a search of many sites, shapes and spins in our DFT code, on an earlier build, in which this charge is stable for some Fermi levels. That leaves out states whose carrier spreads into the host's bands. Such a search misses a lower form in about 4% of cases. r²SCAN relaxed that start, and moved the light atom (N#1) by ±0.02 Å along three axes. The other force constants began as the perfect supercell's in r²SCAN, with guessed springs for new bonds. Those that a local mode needs were then calculated, by further moves along it, until at least 95% of it lay along calculated moves. That analysis is by our own code. To compare methods, the screened hybrid HSE06 and the GGAs PBEsol and RPBE were each set to relax the defect in that cell, and to move it there along the highest of those modes, up to three (only the highest of a degenerate set), allowing for a small change in their shape. All keep that one lattice. Each method's own would change its values. There is no dispersion term, spin–orbit coupling, temperature or zero-point expansion of the lattice.", "lab_check": "For modes of heavier atoms, r²SCAN passed a check against 45 measured lines in semiconductors, with none in an oxide. It found no mode for one. Its harmonic values of the rest were 2.0% off on average and 9% at worst, and its changes between defects in one host were 8% off, with the right sign in 269 of the 270 that were over 3%. HSE06 was about 2% off, and PBEsol and RPBE 3 to 4% too low. Over both H and heavier atoms, 45 isotope shifts were 4.6% off. Most of the measured lines were read in abstracts, reviews and tables, and no mode in a gap of the host's bands was among them.", "known_error": "In 95 defects in oxides, nitrides and other crystals with wide gaps, a cell of about twice this size changed local modes by 0.5% on average and 2.6% at most, but for one that relaxed otherwise. A 2×2×2 k-mesh changed those of about 120 defects by 0.2% on average and 3% at most. Harder PAW files at 950 eV changed 115 defects' modes by 0.5% on average and 7% at most. Moving every atom changed three defects' by at most 0.2%. A mode near a band's edge can count as local in one cell and not in another, and one can be missed if it's weakly localised, above all in a gap, or if it lies mostly on a displaced neighbour. Under 1,000 cm⁻¹ HSE06's values, which come from its forces, are now and then rough. ", "definitions": "A local mode here lies outside the perfect crystal's phonon bands (over 1% above their top, or in a gap and 2.5% clear of them), and has at least 30% of its kinetic energy on the light atoms and their neighbours. The defect's other atoms may have modes of their own, which are given apart, and only where they were calculated and lie over 2% above the bands. The point group is that of the atoms within about 3 Å of the defect, to 0.05 Å. Modes that it makes degenerate are given as one, at their mean, since the cell's shape and its k-points can split them, and can lower the point group too. Wavenumbers are harmonic unless they're called anharmonic, and are for each element's commonest isotope. Whether a mode shows in infrared absorption or Raman scattering isn't calculated. A light atom's force constants and own wavenumbers are with every other atom held, along its three principal axes, and aren't lines of a spectrum. Its quartiles are those of the wavenumbers among which its kinetic energy along that axis is shared once all atoms move. Inside the host's bands these are rough, since they rest mostly on the perfect crystal's force constants, and are no sharp lines. A small v is a vacancy.", "notes": ["The perfect host's force constants were calculated with the PAW file Ge_d_GW in place of Ge_d."], "structure_in_r²SCAN": {"shape": "One N lies on a 3-fold site of O, with 3 Ge at 1.79 to 1.94 Å. A 3-fold site of O is empty, 2.30 Å from the N.", "point_group": "within 0.15 Å of C2v", "atoms_Å": {"N#1": "0.000 0.000 0.000", "Ge#2": "0.627 -0.636 -1.552", "Ge#3": "0.626 -0.635 1.554", "Ge#4": "-1.381 1.362 -0.001"}, "largest_force_left_eV/Å": 0.003}, "electrons_in_r²SCAN": {"net_spin_μB": 0, "least_gap_within_one_spin_at_the_k_point_eV": 2.38, "energies_of_other_net_spins_above_it_unrelaxed_eV": {"2 μB": 2.39}}, "top_of_the_host's_phonon_bands_in_r²SCAN": "864 cm⁻¹, from the force constants of a perfect cell of 144 sites. Those lack the long-range field of the longest longitudinal optical waves, which may lie higher, or in a gap. Without that field a gap among the optical bands can also close, and a mode in it then isn't listed.", "local_modes": [{"r²SCAN_wavenumber_cm⁻¹": 938, "degeneracy": 1, "lies": "9% above the host's phonon bands", "shares_of_its_kinetic_energy": {"N#1": 0.86, "Ge#2": 0.03, "Ge#3": 0.03}, "moves_for_a_longest_of_1": {"N#1": "0.00 0.00 1.00", "Ge#2": "0.02 -0.02 -0.08", "Ge#3": "-0.02 0.02 -0.08"}, "changes_of_bonds_with_those_moves": {"N#1–Ge#2": 0.95, "N#1–Ge#3": -0.95}, "direction_of_N#1's_move": "0° from the c axis", "isotopes_in_r²SCAN": [{"change": "¹⁵N in place of ¹⁴N at N#1", "wavenumber_cm⁻¹": 911, "shift_cm⁻¹": -27.0}], "by_method_cm⁻¹": {"r²SCAN": 938, "HSE06": 949, "PBEsol": 922, "RPBE": 932}, "methods'_range_as_%_of_their_mean": 2.9}], "light_atoms_in_r²SCAN": [{"atom": "N#1", "neighbours_Å": {"Ge#2": 1.79, "Ge#3": 1.792, "Ge#4": 1.94}, "principal_axes": [{"axis": "-0.01 0.00 1.00", "force_constant_eV/Å²": 40.9, "own_wavenumber_cm⁻¹": 891, "quartiles_cm⁻¹": [940, 940, 940]}, {"axis": "0.71 -0.70 0.00", "force_constant_eV/Å²": 24.8, "own_wavenumber_cm⁻¹": 694, "quartiles_cm⁻¹": [620, 740, 770]}, {"axis": "0.70 0.71 0.00", "force_constant_eV/Å²": 6.95, "own_wavenumber_cm⁻¹": 367, "quartiles_cm⁻¹": [300, 330, 390]}]}], "bonds_by_method_Å": {"mean from N#1 to Ge#2 and Ge#3": {"r²SCAN": 1.791, "HSE06": 1.788, "PBEsol": 1.79, "RPBE": 1.789}}, "host_crystal": {"primitive_cell_Å": ["0.0000 0.0000 2.8701", "4.4116 0.0000 0.0000", "0.0000 4.4116 0.0000"], "supercell_matrices": {"84 sites": [[3, -1, 0], [0, -2, -1], [-1, 1, -2]]}}, "run_times": ["r²SCAN relaxation, force constants and local modes, in VASP, in the small cell (83 atoms): 1,548 s on 16 vCPUs (Intel Xeon).", "HSE06 relaxation and displacements, in VASP, in the small cell (83 atoms): 2,041 s on 32 vCPUs (Intel Xeon).", "PBEsol relaxation and displacements, in VASP, in the small cell (83 atoms): 346 s on 16 vCPUs (AMD EPYC).", "RPBE relaxation and displacements, in VASP, in the small cell (83 atoms): 578 s on 16 vCPUs (AMD EPYC).", "r²SCAN single point at another spin, in VASP, in the small cell (83 atoms): 242 s on 16 vCPUs (AMD EPYC)."]}